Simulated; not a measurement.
{"material": "Pm-3m NdCd(110) on P-3m1 SrZn₂As₂(0001)", "family": "metals on semiconductors and insulators", "design": {"substrate": "SrZn2As2", "film": "NdCd", "fit": 1}, "method": "One abrupt interface between two stoichiometric slabs in vacuum, at 0 K, with the film strained to the substrate. Indices are on the axes of each space group's standard setting. Each crystal was relaxed beforehand in r²SCAN+rVV10 in VASP. The learned potential PET-MAD ranked its faces and endings, and with D3 chose the arrangement, and but for magnetic metals and some other magnets set the film's thinning and inner displacements and each slab's far face, which DFT holds as they are. r²SCAN+rVV10 in our DFT code (PAW, 480 eV, dipole correction) relaxed up to 6 Å on each side of the interface, and the same atoms of each slab alone, for up to three pairs of endings. The values are those of the pair with the highest work of separation less the cost of its two cuts, which is the potential's less what the bare slabs gain in DFT. Band edges are those of the unstrained bulk crystals in HSE06, plus any spin–orbit shift from r²SCAN in VASP, lined up by the atoms' potentials in each slab's middle, and followed to the interface along any field there.", "check_against_measurements": {"summary": "The barriers were compared with published measurements on 249 pairs, whatever face was measured and with a pair's two barriers related by its measured gap, and were 0.45 eV off for electrons and 0.53 for holes (root mean square), with the largest misses on wide gaps. Their differences between two substrates under one metal beat predicting none, though for electrons only narrowly without the gaps of over 5 eV, but those between two metals on one substrate didn't: they were 0.44 eV off against 0.38, though 70% of those measured at 0.2 eV or more had the right sign. The works were compared with those of 62 pairs, mostly from liquid drops on ceramics or glass and then raised by 28% (the median by which the solid metals' calculated surface energies exceed their liquids' measured surface tensions), and were 0.76 J/m² too high on average, most of all on nitrides, SiC and diamond, and their differences were worse than predicting none (1.04 against 0.54 J/m²). The dipole is unchecked. Where two metals' barriers were calculated to differ by 0.65 eV or more, the measured difference was typically a third of that, so a ranking of metals is the calculation's, and may not hold in real contacts. The 25 electron barriers that were calculated at 0.6 eV or less, with 1.5 eV or more for holes, were 0.5 eV too low on average. About a fifth of the library was added after this comparison: most of its magnets, ordered alloys and semimetals, every crystal of over 24 atoms, and those with Pr, Nd or a noble gas. Eleven electron barriers with those metals, seven of them Cr's, were then 0.77 eV off, or 0.43 without Cr on BN, which was 2.2 eV too low. Three more were stopped unfinished.", "properties": {"electron barrier": {"bar": "missed, with an error in a change of substrate of 0.63 eV, against a bar of 0.40 and 1.31 for predicting no change", "least_change_taken_as_resolved": "0.65 eV"}, "hole barrier": {"bar": "missed, with an error in a change of substrate of 0.80 eV, against a bar of 0.40 and 1.71 for predicting no change", "least_change_taken_as_resolved": "0.8 eV"}}, "failed": {"a barrier's change between two metals on one substrate": "an error of 0.44 eV, against a bar of 0.40 and 0.38 for predicting no change", "work of separation": "an error in a change of 1.04 J/m², against a bar of 0.45 and 0.54 for predicting no change"}}, "known_limit": "Against measurements of liquid metals on crystals with a gap, this method's works of separation did worse than predicting no change. They are those of ideal, clean faces, and can be many times the measured ones, above all on diamond, SiC and nitrides.", "warnings": ["The 4f electrons of Nd are held in the core, as for a trivalent atom, by pslibrary's PAW files with an added f projector that was set by agreement with VASP.", "Nothing tests how far the two crystals would react in time, or whether this interface could be grown. Other faces, endings or oxygen contents can give very different values."], "caution": "Some of these results are doubtful; see the notes after them.", "substrate": {"formula": "SrZn2As2", "space_group": "P-3m1", "lattice_lengths_A": [4.202, 4.202, 7.247], "face": "(0001)", "cells_in_the_ending": 1, "outer_planes_before_relaxing": "Zn, As at 0.7 Å, Sr at 2.7 Å", "on_the_relaxed_bare_face": "each element's outermost atom lies at a depth of 0.0 Å for Zn, 0.4 Å for As and 2.5 Å for Sr", "hse06_gap_eV": 1.09, "r2scan_rvv10_gap_without_spin_orbit_coupling_eV": 0.73, "spin_orbit_coupling_included": true, "bare_ionisation_energy_eV": 4.72, "bare_electron_affinity_eV": 3.63}, "film": {"formula": "NdCd", "space_group": "Pm-3m", "lattice_lengths_A": [3.823, 3.823, 3.823], "face": "(110)", "cells_in_the_ending": 1, "outer_planes_before_relaxing": "NdCd, NdCd at 2.7 Å", "on_the_relaxed_bare_face": "each element's outermost atom lies at a depth of 0.0 Å for Nd and 0.5 Å for Cd", "note": "The lattice lengths are the unstrained crystal's, and the bare levels the strained film's.", "bare_work_function_eV": 3.25}, "fit": "4 cells of NdCd(110) on 5 of SrZn₂As₂(0001), with [001] along [1-100], in 76.5 Å² and 140 atoms; the film is strained by −2.8% and −4.8% in the plane and +4.5% along its normal", "values": {"electron_barrier_eV": 0.61, "hole_barrier_eV": 0.48, "work_of_separation_J_per_m2": 1.77, "shortest_distance_across_A": 2.63, "interface_dipole_eV": -0.99}, "standard_errors": {}, "definitions": {"electron_barrier_eV": "The substrate's conduction edge less the Fermi level.", "hole_barrier_eV": "The Fermi level less the substrate's valence edge.", "work_of_separation_J_per_m2": "The energy to part the interface into two relaxed slabs, with the film still strained.", "shortest_distance_across_A": "The shortest distance between an atom of the substrate and one of the film.", "interface_dipole_eV": "How far joining raises the film's levels against the substrate's, from where a common vacuum level puts them."}, "search": ["the learned potential PET-MAD, with D3's dispersion, relaxed 32 placings, and has a work of separation of 1.85 J/m² for this one", "SrZn₂As₂ ends, before relaxing and in one cell of its face, in Zn, As at 0.7 Å, Sr at 2.7 Å", "NdCd ends, before relaxing and in one cell of its face, in NdCd, NdCd at 2.7 Å", "the potential has no spin, and was given La in place of Nd"], "other_endings": [], "bonding": "shortest distance across 2.63 Å (Cd–Zn, the film's atom first); contacts within 1.17 times their covalent radii and 0.7 Å of both atoms' shortest: Cd–Zn 5.2 per nm² at 2.63–2.75 Å, Nd–Zn 15.7 per nm² at 2.90–3.45 Å, Nd–As 11.8 per nm² at 3.00–3.40 Å", "structure": {"cell_A": [[0.0, 7.278, 0.0], [-10.506, -3.639, 0.0], [0.0, 0.0, 56.0]], "symbols": "Zn As Sr As Zn Zn As Sr As Zn Zn As Sr As Zn Zn As Sr As Zn Zn As Sr As Zn Zn As Sr As Zn Zn As Sr As Zn Zn As Sr As Zn Zn As Sr As Zn Zn As Sr As Zn Zn As Sr As Zn Zn As Sr As Zn Zn As Sr As Zn Zn As Sr As Zn Zn As Sr As Zn Zn As Sr As Zn Zn As Sr As Zn Zn As Sr As Zn Zn As Sr As Zn Zn As Sr As Zn Nd Cd Nd Cd Nd Cd Nd Cd Nd Cd Nd Cd Nd Cd Nd Cd Nd Cd Nd Cd Nd Cd Nd Cd Nd Cd Nd Cd Nd Cd Nd Cd Nd Cd Nd Cd Nd Cd Nd Cd", "substrate_atoms": 100, "positions_from_the_learned_potential_A": [[-6.3, 1.21, 7.32], [-8.41, 2.43, 7.66], [-8.4, 0.0, 9.77], [-6.3, 1.21, 11.74], [-8.4, 2.43, 12.46], [-6.3, 1.21, 14.33], [-8.4, 2.43, 15.05], [-8.4, 0.0, 17.02], [-6.3, 1.21, 18.99], [-8.4, 2.43, 19.71], [-6.3, 1.21, 21.58], [-8.4, 2.43, 22.3], [-8.4, 0.0, 24.27], [-6.3, 1.21, 26.24], [-8.4, 2.43, 26.96], [-6.3, 1.21, 28.82], [-8.41, 2.43, 29.55], [-8.41, 0.02, 31.53], [-6.23, 1.06, 33.55], [-7.45, 2.91, 34.65], [-2.1, 1.21, 7.32], [-4.21, 2.43, 7.66], [-4.2, 0.0, 9.77], [-2.1, 1.21, 11.74], [-4.2, 2.43, 12.46], [-2.1, 1.21, 14.33], [-4.2, 2.43, 15.05], [-4.2, 0.0, 17.02], [-2.1, 1.21, 18.99], [-4.2, 2.43, 19.71], [-2.1, 1.21, 21.58], [-4.2, 2.43, 22.3], [-4.2, 0.0, 24.27], [-2.1, 1.21, 26.24], [-4.2, 2.43, 26.96], [-2.1, 1.21, 28.82], [-4.21, 2.43, 29.55], [-4.21, -0.04, 31.45], [-2.16, 1.06, 33.54], [-4.19, 2.41, 33.84], [-4.2, 4.85, 7.32], [-6.31, -1.21, 7.66], [-6.3, 3.64, 9.77], [-4.2, 4.85, 11.74], [-6.3, -1.21, 12.46], [-4.2, 4.85, 14.33], [-6.3, -1.21, 15.05], [-6.3, 3.64, 17.02], [-4.2, 4.85, 18.99], [-6.3, -1.21, 19.71], [-4.2, 4.85, 21.58], [-6.3, -1.21, 22.3], [-6.3, 3.64, 24.27], [-4.2, 4.85, 26.24], [-6.3, -1.21, 26.96], [-4.2, 4.85, 28.82], [-6.32, -1.22, 29.54], [-6.33, 3.65, 31.48], [-4.21, 4.85, 33.51], [-6.28, -1.42, 34.54], [-8.41, -2.43, 7.32], [-0.0, 2.43, 7.66], [-10.51, -3.64, 9.77], [-8.4, -2.43, 11.74], [-10.51, -1.21, 12.46], [-8.4, -2.43, 14.33], [-10.51, -1.21, 15.05], [0.0, 0.0, 17.02], [-8.4, -2.43, 18.99], [-10.51, -1.21, 19.71], [-8.4, -2.43, 21.58], [-10.51, -1.21, 22.3], [0.0, 0.0, 24.27], [-8.4, -2.43, 26.24], [-10.51, -1.21, 26.96], [-8.4, -2.43, 28.82], [-10.5, -1.21, 29.55], [-10.5, -3.62, 31.52], [-8.38, -2.33, 33.55], [-1.08, 2.96, 34.69], [-0.0, 4.85, 7.32], [-2.1, 6.06, 7.66], [-2.1, 3.64, 9.77], [-0.0, 4.85, 11.74], [-2.1, 6.07, 12.46], [-0.0, 4.85, 14.33], [-2.1, 6.07, 15.05], [-2.1, 3.64, 17.02], [-0.0, 4.85, 18.99], [-2.1, 6.07, 19.71], [-0.0, 4.85, 21.58], [-2.1, 6.07, 22.3], [-2.1, 3.64, 24.27], [-0.0, 4.85, 26.24], [-2.1, 6.07, 26.96], [-0.0, 4.85, 28.82], [-2.09, 6.06, 29.54], [-2.08, 3.65, 31.48], [-0.03, 4.94, 33.56], [-2.15, 5.86, 34.53], [-4.2, 0.41, 48.68], [-1.57, 5.87, 48.11], [-1.58, 0.41, 45.36], [-4.21, -1.41, 45.93], [-4.2, 0.41, 42.62], [-1.57, 5.87, 42.62], [-1.56, 0.44, 39.78], [-4.21, -1.45, 39.39], [-4.21, 0.37, 36.13], [-1.64, 5.64, 37.28], [-9.45, -3.23, 48.68], [-6.82, 2.23, 48.11], [-6.83, 4.04, 45.36], [-9.46, 2.23, 45.93], [-9.45, -3.23, 42.62], [-6.82, 2.23, 42.62], [-6.96, 4.02, 40.0], [-9.51, 2.2, 38.85], [-10.22, -3.4, 35.66], [-7.07, 2.56, 37.22], [-4.2, 4.05, 48.68], [-1.57, 2.23, 48.11], [-1.58, 4.04, 45.36], [-4.21, 2.23, 45.93], [-4.2, 4.05, 42.62], [-1.57, 2.23, 42.62], [-1.44, 4.03, 40.01], [-4.2, 2.26, 39.28], [-4.21, 4.1, 36.52], [-1.39, 2.53, 37.25], [-9.45, 0.41, 48.68], [-6.82, -1.41, 48.11], [-6.83, 0.41, 45.36], [-9.46, -1.41, 45.93], [-9.45, 0.41, 42.62], [-6.82, -1.41, 42.62], [-6.86, 0.46, 39.77], [-9.41, -1.45, 38.86], [-8.74, 0.22, 35.69], [-6.78, -1.64, 37.29]], "relaxed_positions_A": [[-6.3, 1.21, 7.32], [-8.41, 2.43, 7.66], [-8.4, 0.0, 9.77], [-6.3, 1.21, 11.74], [-8.4, 2.43, 12.46], [-6.3, 1.21, 14.33], [-8.4, 2.43, 15.05], [-8.4, 0.0, 17.02], [-6.3, 1.21, 18.99], [-8.4, 2.43, 19.71], [-6.3, 1.21, 21.58], [-8.4, 2.43, 22.3], [-8.4, 0.0, 24.27], [-6.3, 1.21, 26.24], [-8.4, 2.43, 26.96], [-6.3, 1.21, 28.82], [-8.4, 2.43, 29.54], [-8.4, 0.03, 31.5], [-6.24, 1.06, 33.53], [-7.64, 2.8, 34.5], [-2.1, 1.21, 7.32], [-4.21, 2.43, 7.66], [-4.2, 0.0, 9.77], [-2.1, 1.21, 11.74], [-4.2, 2.43, 12.46], [-2.1, 1.21, 14.33], [-4.2, 2.43, 15.05], [-4.2, 0.0, 17.02], [-2.1, 1.21, 18.99], [-4.2, 2.43, 19.71], [-2.1, 1.21, 21.58], [-4.2, 2.43, 22.3], [-4.2, 0.0, 24.27], [-2.1, 1.21, 26.24], [-4.2, 2.43, 26.96], [-2.1, 1.21, 28.82], [-4.2, 2.42, 29.55], [-4.2, -0.03, 31.49], [-2.17, 1.06, 33.53], [-4.2, 2.42, 34.11], [-4.2, 4.85, 7.32], [-6.31, -1.21, 7.66], [-6.3, 3.64, 9.77], [-4.2, 4.85, 11.74], [-6.3, -1.21, 12.46], [-4.2, 4.85, 14.33], [-6.3, -1.21, 15.05], [-6.3, 3.64, 17.02], [-4.2, 4.85, 18.99], [-6.3, -1.21, 19.71], [-4.2, 4.85, 21.58], [-6.3, -1.21, 22.3], [-6.3, 3.64, 24.27], [-4.2, 4.85, 26.24], [-6.3, -1.21, 26.96], [-4.2, 4.85, 28.82], [-6.31, -1.22, 29.54], [-6.31, 3.64, 31.51], [-4.21, 4.84, 33.57], [-6.29, -1.41, 34.49], [-8.41, -2.43, 7.32], [-0.0, 2.43, 7.66], [-10.51, -3.64, 9.77], [-8.4, -2.43, 11.74], [-10.51, -1.21, 12.46], [-8.4, -2.43, 14.33], [-10.51, -1.21, 15.05], [0.0, 0.0, 17.02], [-8.4, -2.43, 18.99], [-10.51, -1.21, 19.71], [-8.4, -2.43, 21.58], [-10.51, -1.21, 22.3], [0.0, 0.0, 24.27], [-8.4, -2.43, 26.24], [-10.51, -1.21, 26.96], [-8.4, -2.43, 28.82], [-10.51, -1.21, 29.54], [-10.51, -3.61, 31.5], [-8.43, -2.31, 33.54], [-0.8, 2.82, 34.52], [-0.0, 4.85, 7.32], [-2.1, 6.06, 7.66], [-2.1, 3.64, 9.77], [0.0, 4.85, 11.74], [-2.1, 6.07, 12.46], [0.0, 4.85, 14.33], [-2.1, 6.07, 15.05], [-2.1, 3.64, 17.02], [0.0, 4.85, 18.99], [-2.1, 6.07, 19.71], [0.0, 4.85, 21.58], [-2.1, 6.07, 22.3], [-2.1, 3.64, 24.27], [0.0, 4.85, 26.24], [-2.1, 6.07, 26.96], [0.0, 4.85, 28.82], [-2.1, 6.06, 29.54], [-2.09, 3.64, 31.51], [0.02, 4.97, 33.55], [-2.12, 5.87, 34.49], [-4.2, 0.38, 48.46], [-1.58, 5.83, 47.89], [-1.59, 0.37, 45.14], [-4.21, -1.44, 45.71], [-4.2, 0.37, 42.4], [-1.58, 5.83, 42.4], [-1.56, 0.42, 39.59], [-4.2, -1.46, 39.31], [-4.2, 0.34, 36.14], [-1.65, 5.63, 37.19], [-9.46, -3.26, 48.46], [-6.83, 2.2, 47.89], [-6.84, 4.01, 45.14], [-9.47, 2.2, 45.71], [-9.46, -3.27, 42.4], [-6.83, 2.19, 42.4], [-6.99, 4.0, 39.79], [-9.52, 2.19, 38.71], [-10.2, -3.46, 35.66], [-7.12, 2.56, 37.08], [-4.2, 4.02, 48.46], [-1.58, 2.2, 47.89], [-1.59, 4.01, 45.14], [-4.21, 2.2, 45.71], [-4.2, 4.01, 42.4], [-1.58, 2.19, 42.4], [-1.4, 4.01, 39.78], [-4.18, 2.26, 39.44], [-4.21, 4.08, 36.57], [-1.3, 2.56, 37.09], [-9.46, 0.38, 48.46], [-6.83, -1.44, 47.89], [-6.84, 0.37, 45.14], [-9.47, -1.44, 45.71], [-9.46, 0.37, 42.4], [-6.83, -1.45, 42.4], [-6.84, 0.43, 39.57], [-9.39, -1.48, 38.72], [-8.72, 0.17, 35.68], [-6.77, -1.66, 37.19]], "largest_force_eV_per_A": 0.016}, "notes_on_the_results": {"warnings": ["The joined cell has rearranged, moving an atom of Nd in NdCd by 1.3 Å, and another search could end elsewhere.", "In the joined cell, through much of the slab of NdCd, some distances between neighbours have changed by about 0.4 Å beyond any strain, so it may no longer have the structure that is named."]}, "run_times": ["structure search with the learned potential PET-MAD and D3 (140 atoms): 205 s on 16 vCPUs (AMD EPYC).", "r²SCAN+rVV10 potentials and edges of a bulk crystal in our DFT code (5 atoms): 5 s on 16 vCPUs (AMD EPYC).", "HSE06 band edges of a bulk crystal in our DFT code (5 atoms): 7 s on 16 vCPUs (AMD EPYC).", "r²SCAN+rVV10 relaxation of a slab in our DFT code, 3 runs (40 to 140 atoms): 53 to 983 s each on 16 vCPUs (Intel Xeon).", "r²SCAN+rVV10 single point of a slab in our DFT code (140 atoms): 684 s on 60 vCPUs (Intel Xeon).", "r²SCAN+rVV10 single point of a slab in our DFT code, 2 runs (40 to 100 atoms): 130 to 703 s each on 16 vCPUs (Intel Xeon)."]}